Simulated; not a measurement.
{"series": "Adsorption of butyl compounds, BuX, on amorphous SiO₂ with 2.1 OSiMe₃ and 2.1 OH per nm²", "what_changes": "the head group X", "about": "These values are gathered from the members' own records, and the series may have further members that aren't given here. A pair of members is compared in the methods that have both. The methods disagree on it if two put it in opposite orders, each by more than any stated margin, and it's otherwise too close to tell if one is within that margin. Signs are counted likewise. A percentage is null where the mean size is within the margin. Agreement between methods doesn't show that they're right.", "quantities": [{"quantity": "adsorption energy, in eV", "methods_and_checks": ["Plane-wave PAW DFT, with one adsorbate in a periodic slab's cell. A learned potential proposed the poses, r²SCAN+rVV10 relaxed the best, and the other functionals took its lowest structure, which they relaxed again on metals and left as it was elsewhere, so another form may be lower in them. Each value is for the lowest structure found in which the adsorbate stays whole, counted from the clean slab and the free adsorbate, and is negative for binding. A member that reacted in every start, or in effect in its lowest structure, is missing. Reactions weren't searched for and no barrier was calculated, so a member with no remark on a lower product may be only metastable too. Members can also differ in their cell, as each one's coverage shows, and unlike surfaces in their slab's thickness and in how fully they're ended."], "members": [{"member": "BuNH2", "note": "0.7 per nm²; hydrogen-bonded, reaching below the outermost atoms; counted from a metastable form of the clean slab; its class is unchecked against measurements; its own record has a doubt", "r²SCAN+rVV10": -1.0, "rev-vdW-DF2": -0.93, "RPBE-D3": -0.95, "HSE06-D3": -0.96, "ωB97M-V": -1.01}, {"member": "BuOH", "note": "0.7 per nm²; hydrogen-bonded, reaching below the outermost atoms; counted from a metastable form of the clean slab; its class is unchecked against measurements; its own record has a doubt", "r²SCAN+rVV10": -0.93, "rev-vdW-DF2": -0.84, "RPBE-D3": -0.82, "HSE06-D3": -0.91, "ωB97M-V": -0.97}, {"member": "BuSH", "note": "0.7 per nm²; no bond to the surface, reaching below the outermost atoms; counted from a metastable form of the clean slab; its class is unchecked against measurements", "r²SCAN+rVV10": -0.66, "rev-vdW-DF2": -0.58, "RPBE-D3": -0.59, "HSE06-D3": -0.71, "ωB97M-V": -0.73}, {"member": "BuPO3H2", "note": "0.7 per nm²; hydrogen-bonded, reaching below the outermost atoms; counted from a metastable form of the clean slab; its class is unchecked against measurements", "r²SCAN+rVV10": -1.48, "rev-vdW-DF2": -1.3, "RPBE-D3": -1.15, "HSE06-D3": -1.51, "ωB97M-V": -1.46}], "agreement": {"margin": 0.05, "all methods": {"on_each_member's_sign": {"agree": 4, "disagree": 0}, "on_each_pair's_order": {"agree": 5, "disagree": 0, "too_close_to_tell": 1}}, "rev-vdW-DF2 against r²SCAN+rVV10": {"on_each_member's_sign": {"agree": 4, "disagree": 0}, "on_each_pair's_order": {"agree": 6, "disagree": 0}, "mean_difference": 0.105, "mean_absolute_difference_as_percent_of_the_mean_size": 10.3, "mean_absolute_difference_in_changes_between_members_as_percent_of_their_mean_size": 13.4}, "RPBE-D3 against r²SCAN+rVV10": {"on_each_member's_sign": {"agree": 4, "disagree": 0}, "on_each_pair's_order": {"agree": 6, "disagree": 0}, "mean_difference": 0.14, "mean_absolute_difference_as_percent_of_the_mean_size": 13.8, "mean_absolute_difference_in_changes_between_members_as_percent_of_their_mean_size": 34.8}, "HSE06-D3 against r²SCAN+rVV10": {"on_each_member's_sign": {"agree": 4, "disagree": 0}, "on_each_pair's_order": {"agree": 5, "disagree": 0, "too_close_to_tell": 1}, "mean_difference": -0.005, "mean_absolute_difference_as_percent_of_the_mean_size": 3.4, "mean_absolute_difference_in_changes_between_members_as_percent_of_their_mean_size": 12.6}, "ωB97M-V against r²SCAN+rVV10": {"on_each_member's_sign": {"agree": 4, "disagree": 0}, "on_each_pair's_order": {"agree": 5, "disagree": 0, "too_close_to_tell": 1}, "mean_difference": -0.025, "mean_absolute_difference_as_percent_of_the_mean_size": 3.4, "mean_absolute_difference_in_changes_between_members_as_percent_of_their_mean_size": 11.9}}}]}